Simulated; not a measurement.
{"material": "Pm-3m ScPt₃(111) on P-3m1 Ba₅Ta₄O₁₅(0001)", "family": "metals on semiconductors and insulators", "design": {"substrate": "Ba5Ta4O15", "film": "ScPt3", "fit": 1}, "method": "One abrupt interface between two stoichiometric slabs in vacuum, at 0 K, with the film strained to the substrate. Indices are on the axes of each space group's standard setting. Each crystal was relaxed beforehand in r²SCAN+rVV10 in VASP. The learned potential PET-MAD ranked its faces and endings, and with D3 chose the arrangement, and but for magnetic metals and some other magnets set the film's thinning and inner displacements and each slab's far face, which DFT holds as they are. r²SCAN+rVV10 in our DFT code (PAW, 480 eV, dipole correction) relaxed up to 6 Å on each side of the interface, and the same atoms of each slab alone, for up to three pairs of endings. The values are those of the pair with the highest work of separation less the cost of its two cuts, which is the potential's less what the bare slabs gain in DFT. Band edges are those of the unstrained bulk crystals in HSE06, plus any spin–orbit shift from r²SCAN in VASP, lined up by the atoms' potentials in each slab's middle, and followed to the interface along any field there.", "check_against_measurements": {"summary": "The barriers were compared with published measurements on 249 pairs, whatever face was measured and with a pair's two barriers related by its measured gap, and were 0.45 eV off for electrons and 0.53 for holes (root mean square), with the largest misses on wide gaps. Their differences between two substrates under one metal beat predicting none, though for electrons only narrowly without the gaps of over 5 eV, but those between two metals on one substrate didn't: they were 0.44 eV off against 0.38, though 70% of those measured at 0.2 eV or more had the right sign. The works were compared with those of 62 pairs, mostly from liquid drops on ceramics or glass and then raised by 28% (the median by which the solid metals' calculated surface energies exceed their liquids' measured surface tensions), and were 0.76 J/m² too high on average, most of all on nitrides, SiC and diamond, and their differences were worse than predicting none (1.04 against 0.54 J/m²). The dipole is unchecked. Where two metals' barriers were calculated to differ by 0.65 eV or more, the measured difference was typically a third of that, so a ranking of metals is the calculation's, and may not hold in real contacts. The 25 electron barriers that were calculated at 0.6 eV or less, with 1.5 eV or more for holes, were 0.5 eV too low on average. About a fifth of the library was added after this comparison: most of its magnets, ordered alloys and semimetals, every crystal of over 24 atoms, and those with Pr, Nd or a noble gas. Eleven electron barriers with those metals, seven of them Cr's, were then 0.77 eV off, or 0.43 without Cr on BN, which was 2.2 eV too low. Three more were stopped unfinished.", "properties": {"electron barrier": {"bar": "missed, with an error in a change of substrate of 0.63 eV, against a bar of 0.40 and 1.31 for predicting no change", "least_change_taken_as_resolved": "0.65 eV"}, "hole barrier": {"bar": "missed, with an error in a change of substrate of 0.80 eV, against a bar of 0.40 and 1.71 for predicting no change", "least_change_taken_as_resolved": "0.8 eV"}}, "failed": {"a barrier's change between two metals on one substrate": "an error of 0.44 eV, against a bar of 0.40 and 0.38 for predicting no change", "work of separation": "an error in a change of 1.04 J/m², against a bar of 0.45 and 0.54 for predicting no change"}}, "known_limit": "Against measurements of liquid metals on crystals with a gap, this method's works of separation did worse than predicting no change. They are those of ideal, clean faces, and can be many times the measured ones, above all on diamond, SiC and nitrides.", "warnings": ["Nothing tests how far the two crystals would react in time, or whether this interface could be grown. Other faces, endings or oxygen contents can give very different values."], "substrate": {"formula": "Ba5Ta4O15", "space_group": "P-3m1", "lattice_lengths_A": [5.779, 5.779, 11.782], "face": "(0001)", "cells_in_the_ending": 1, "outer_planes_before_relaxing": "Ba, O₃ at 0.5 Å, Ta at 1.4 Å, BaO₃ at 2.8 Å", "on_the_relaxed_bare_face": "each element's outermost atom lies at a depth of 0.0 Å for Ba, 0.3 Å for O and 1.2 Å for Ta", "hse06_gap_eV": 4.35, "r2scan_rvv10_gap_without_spin_orbit_coupling_eV": 3.53, "spin_orbit_coupling_included": true, "bare_ionisation_energy_eV": 5.8, "bare_electron_affinity_eV": 1.45}, "film": {"formula": "ScPt3", "space_group": "Pm-3m", "lattice_lengths_A": [3.973, 3.973, 3.973], "face": "(111)", "cells_in_the_ending": 1, "outer_planes_before_relaxing": "ScPt₃, ScPt₃ at 2.3 Å", "on_the_relaxed_bare_face": "each element's outermost atom lies at a depth of 0.0 Å for Sc and 0.0 Å for Pt", "note": "The lattice lengths are the unstrained crystal's, and the bare levels the strained film's.", "bare_work_function_eV": 4.81}, "fit": "1 cell of ScPt₃(111) on 1 of Ba₅Ta₄O₁₅(0001), with [1-10] along [11-20], in 28.9 Å² and 72 atoms; the film is strained by +2.8% and +2.8% in the plane and −1.9% along its normal", "values": {"electron_barrier_eV": 0.3, "hole_barrier_eV": 4.05, "work_of_separation_J_per_m2": 1.14, "shortest_distance_across_A": 2.15, "interface_dipole_eV": 3.07}, "standard_errors": {}, "definitions": {"electron_barrier_eV": "The substrate's conduction edge less the Fermi level.", "hole_barrier_eV": "The Fermi level less the substrate's valence edge.", "work_of_separation_J_per_m2": "The energy to part the interface into two relaxed slabs, with the film still strained.", "shortest_distance_across_A": "The shortest distance between an atom of the substrate and one of the film.", "interface_dipole_eV": "How far joining raises the film's levels against the substrate's, from where a common vacuum level puts them."}, "search": ["the learned potential PET-MAD, with D3's dispersion, relaxed 32 placings, and has a work of separation of 1.28 J/m² for this one", "Ba₅Ta₄O₁₅ ends, before relaxing and in one cell of its face, in Ba, O₃ at 0.5 Å, Ta at 1.4 Å, BaO₃ at 2.8 Å", "ScPt₃ ends, before relaxing and in one cell of its face, in ScPt₃, ScPt₃ at 2.3 Å"], "other_endings": [], "bonding": "shortest distance across 2.15 Å (Sc–O, the film's atom first); contacts within 1.17 times their covalent radii and 0.7 Å of both atoms' shortest: Sc–O 3.5 per nm² at 2.15 Å, Pt–Ba 3.5 per nm² at 2.80 Å", "structure": {"cell_A": [[5.779, 0.0, 0.0], [-2.889, 5.005, 0.0], [0.0, 0.0, 50.4]], "symbols": "Ba O O O Ta Ba O O O Ta Ba O O O Ta O O O Ba Ta O O O Ba Ba O O O Ta Ba O O O Ta Ba O O O Ta O O O Ba Ta O O O Ba Sc Pt Pt Pt Sc Pt Pt Pt Sc Pt Pt Pt Sc Pt Pt Pt Sc Pt Pt Pt Sc Pt Pt Pt", "substrate_atoms": 48, "positions_from_the_learned_potential_A": [[0.0, 3.34, 7.54], [2.89, 3.37, 7.86], [1.41, 0.82, 7.86], [4.36, 0.81, 7.86], [5.78, 0.0, 8.71], [2.89, 1.67, 9.87], [-0.0, 1.7, 10.18], [1.42, 4.15, 10.18], [-1.41, 4.15, 10.17], [-0.0, 3.34, 11.22], [0.0, 0.0, 12.44], [-1.44, 2.5, 12.44], [1.44, 2.5, 12.44], [2.89, -0.0, 12.44], [2.89, 1.67, 13.67], [2.89, 3.32, 14.7], [1.46, 0.84, 14.7], [4.32, 0.84, 14.7], [-0.0, 3.34, 14.94], [0.0, 0.0, 16.15], [-0.0, 1.64, 17.0], [1.47, 4.18, 17.0], [-1.47, 4.18, 17.0], [2.89, 1.67, 17.53], [-0.0, 3.34, 19.14], [2.89, 3.36, 19.67], [1.42, 0.82, 19.67], [4.36, 0.82, 19.67], [0.0, 0.0, 20.53], [2.89, 1.67, 21.73], [-0.0, 1.68, 21.97], [1.43, 4.16, 21.97], [-1.43, 4.16, 21.97], [-0.0, 3.34, 23.0], [0.0, 0.0, 24.23], [-1.44, 2.5, 24.23], [1.44, 2.5, 24.23], [2.89, -0.0, 24.23], [2.87, 1.66, 25.42], [2.83, 3.28, 26.55], [1.43, 0.82, 26.4], [4.26, 0.81, 26.55], [0.01, 3.34, 26.69], [0.04, 0.03, 27.96], [0.15, 1.7, 28.67], [1.7, 4.32, 29.22], [-1.34, 4.28, 28.67], [2.9, 1.67, 29.03], [1.75, 1.02, 42.86], [0.26, 3.5, 42.84], [3.24, 3.49, 42.84], [4.64, 1.07, 42.84], [-1.14, 2.68, 40.65], [0.31, 0.18, 40.62], [3.19, 0.18, 40.62], [1.75, 2.68, 40.62], [1.75, 4.35, 38.39], [3.2, 1.85, 38.39], [0.31, 1.85, 38.39], [-1.14, 4.35, 38.39], [1.75, 1.01, 36.14], [0.31, 3.52, 36.14], [3.2, 3.52, 36.14], [4.64, 1.01, 36.14], [-1.07, 2.72, 33.93], [0.3, 0.17, 33.9], [3.22, 0.16, 33.92], [1.75, 2.7, 33.92], [1.72, 4.33, 31.34], [3.29, 1.9, 31.82], [0.3, 1.87, 31.71], [-1.12, 4.33, 31.71]], "relaxed_positions_A": [[0.0, 3.34, 7.54], [2.89, 3.37, 7.86], [1.41, 0.82, 7.86], [4.36, 0.81, 7.86], [5.78, 0.0, 8.71], [2.89, 1.67, 9.87], [-0.0, 1.7, 10.18], [1.42, 4.15, 10.18], [-1.41, 4.15, 10.17], [-0.0, 3.34, 11.22], [0.0, 0.0, 12.44], [-1.44, 2.5, 12.44], [1.44, 2.5, 12.44], [2.89, 0.0, 12.44], [2.89, 1.67, 13.67], [2.89, 3.32, 14.7], [1.46, 0.84, 14.7], [4.32, 0.84, 14.7], [0.0, 3.34, 14.94], [0.0, 0.0, 16.15], [0.0, 1.64, 17.0], [1.47, 4.18, 17.0], [-1.47, 4.18, 17.0], [2.89, 1.67, 17.53], [0.0, 3.34, 19.14], [2.89, 3.36, 19.67], [1.42, 0.82, 19.67], [4.36, 0.82, 19.67], [0.0, 0.0, 20.53], [2.89, 1.67, 21.73], [0.0, 1.68, 21.97], [1.43, 4.16, 21.97], [-1.43, 4.16, 21.97], [0.0, 3.34, 23.0], [0.0, 0.0, 24.23], [-1.44, 2.5, 24.23], [1.44, 2.5, 24.23], [2.89, 0.0, 24.23], [2.87, 1.66, 25.45], [2.84, 3.29, 26.54], [1.43, 0.83, 26.4], [4.27, 0.81, 26.54], [0.0, 3.34, 26.72], [0.03, 0.02, 27.98], [0.15, 1.7, 28.67], [1.69, 4.31, 29.22], [-1.34, 4.29, 28.67], [2.88, 1.66, 29.05], [1.73, 1.02, 42.86], [0.25, 3.5, 42.84], [3.22, 3.49, 42.85], [4.62, 1.07, 42.84], [-1.16, 2.68, 40.65], [0.3, 0.19, 40.62], [3.18, 0.19, 40.63], [1.74, 2.68, 40.63], [1.74, 4.35, 38.39], [3.18, 1.85, 38.39], [0.29, 1.85, 38.39], [-1.15, 4.35, 38.39], [1.74, 1.01, 36.14], [0.29, 3.52, 36.14], [3.18, 3.52, 36.14], [4.63, 1.01, 36.14], [-1.11, 2.7, 33.93], [0.29, 0.17, 33.9], [3.2, 0.15, 33.91], [1.73, 2.7, 33.91], [1.73, 4.33, 31.38], [3.26, 1.88, 31.82], [0.27, 1.85, 31.71], [-1.14, 4.32, 31.71]], "largest_force_eV_per_A": 0.049}, "run_times": ["structure search with the learned potential PET-MAD and D3 (72 atoms): 344 s on 16 vCPUs (AMD EPYC).", "r²SCAN+rVV10 potentials and edges of a bulk crystal in our DFT code (24 atoms): 6 s on 16 vCPUs (AMD EPYC).", "HSE06 band edges of a bulk crystal in our DFT code (24 atoms): 8 s on 60 vCPUs (AMD EPYC).", "r²SCAN+rVV10 relaxation of a slab in our DFT code, 3 runs (24 to 72 atoms): 49 to 210 s each on 16 vCPUs (AMD EPYC).", "r²SCAN+rVV10 single point of a slab in our DFT code, 3 runs (24 to 72 atoms): 20 to 170 s each on 16 vCPUs (AMD EPYC)."]}